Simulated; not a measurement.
{"formula": "Ti6InGe", "space_group": "Amm2", "property": "magnetic ground state among collinear orders", "method": {"name": "r²SCAN", "program": "dft", "known_error": "On metals with no moment on V to Ni or in an f shell in our tests, it told rightly whether a magnet has a net moment or is an antiferromagnet in 4 of 7, gave moments to 7 of 18 that have no magnetic order, and made weak magnets' moments several times too large. Its competing phases and elements may have used any of our builds. Put on one zero, their energies agreed within 0.13 meV per atom in nine of ten, but about one magnetic run in fifty ended in another state."}, "notes": ["The moments are spins alone, and a site's is that within a sphere whose radius is about 0.4 of its atom's shortest bond.", "A label such as Ti3 counts that element's sites, in the structure's order."], "caution": "Some of these results are doubtful; see the notes after them.", "structure": {"cell": {"a": 4.672, "b": 6.023, "c": 9.742}, "sites": [["Ti", "2a", 0, 0, 0], ["Ti", "2b", 0.5, 0, 0.2895], ["Ti", "4d", 0, 0.2308, 0.7414], ["Ti", "4e", 0.5, 0.243, 0.5574], ["In", "2a", 0, 0, 0.4798], ["Ge", "2b", 0.5, 0, 0.815]], "relaxed_in": "r²SCAN", "starting_structure": "a guess, made by putting other elements into a known structure and scaling its cell"}, "values": {"magnetic_order": "antiferromagnetic", "kind_of_order_is_decided_in_this_method": false, "net_moment_μB_per_formula_unit": 0.0, "site_moments_μB": {"Ti3": [0.07, -0.07], "Ti1": [0.85, -0.85], "Ti4": [0.26, -0.26], "Ti2": [0.99, -0.99]}, "list_of_orders": [{"order": "spins opposed in none of the Ti–Ti pairs at 2.82 Å, all at 2.88 Å and 2/3 at 2.96 Å (0.2 to 0.6 μB on only 2/3 of the Ti)", "energy_meV_per_magnetic_atom": -3.7}, {"order": "spins opposed in 2/3 of the Ti–Ti pairs at 2.82 Å, 2/5 at 2.88 Å, 2/3 at 2.91 Å and 2/3 at 2.96 Å (0.3 μB on Ti)", "energy_meV_per_magnetic_atom": -0.6}, {"order": "no moments", "energy_meV_per_magnetic_atom": 0}]}, "ground_state": {"method": "r²SCAN", "program": "dft", "energy_above_hull_meV_per_atom": 53}, "notes_on_the_results": {"notes": ["By their coarse meshes of k-points, the list's energies can be several meV off.", "The crystal's relaxation began in space group P-6m2 with 8 atoms in the primitive cell, and didn't keep that symmetry.", "The magnetic order is undecided, since the lowest states are too close to rank with confidence. One of them has a net moment of 0.8 μB per formula unit, and the values are for another. Spins are parallel out to 3.66 Å, and opposed in all of the Ti1–Ti2 pairs at 4.33 Å and in none of the Ti1–Ti1 pairs at 4.67 Å. That leaves out the Ti atoms with smaller moments. The spins form alternating (010) layers, 3.0 Å apart. In the usual hexagonal axes of the undistorted crystal, they are (110) layers. Only some starts reach its moments, and DFT often gives such a metal moments that the real one lacks, so this one's may not be real.", "This is the lowest state found from nine collinear starts. The list's distances and energies, per magnetic atom, are from rougher runs with fewer k-points, on the structure relaxed from parallel spins. The order that ends lowest has none at 2.88 Å and 2/3 at 2.91 Å opposed. With the two compared states relaxed and with the full k-points, this state lies 32 meV per magnetic atom below the state without moments. The atoms that count as magnetic here are 1/3 of the Ti.", "This order ends lower than any in the list, after a relaxation that strains the crystal by up to 4.1% and shifts atoms by up to 0.24 Å."]}}